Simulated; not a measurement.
{"step": "CCCHCO* → CCHCC* + O*", "face": "Ir(100)", "method": "r²SCAN+rVV10 single points in two plane-wave PAW programs, our DFT code and VASP 6.6.1 (at 600 eV, mostly on its GW or hard potentials, with real-space projectors and from a rough start in RPBE), on a saddle and the minima on its two sides, as rev-vdW-DF2 made them from a learned potential's path. They share the slab of 80 atoms, the k-mesh and the smearing. Both values are without spin, so that they can be compared. rev-vdW-DF2 found no moment at the saddle, though r²SCAN may have a lower, magnetic state. The minima needn't be the lowest states of the reactants and products, and a star marks what is adsorbed. This tests the programs, and says nothing of the functional's own error.", "bonded": {"before": "C to 3 Ir; C to 2 Ir (×2); C to 1 Ir; O to 1 Ir", "top": "C to 2 Ir (×3); C to 1 Ir; O to 2 Ir", "after": "C to 2 Ir (×3); C to 1 Ir; O to 2 Ir"}, "top_above_the_minimum_before_it_eV": {"our DFT code": 0.801, "VASP": 0.798, "difference": "0.003 eV, 0.4% of their mean size"}, "top_above_the_minimum_after_it_eV": {"our DFT code": 0.725, "VASP": 0.717, "difference": "0.008 eV, 1.1% of their mean size"}, "run_times": ["r²SCAN+rVV10 single point on a slab in our DFT code, with a search for lower electronic states, 3 runs (86 atoms): 263 to 776 s each on 16 vCPUs (AMD EPYC, Intel Xeon)."]}